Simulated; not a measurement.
{"formula": "ScGaS3", "space_group": "Pnma", "property": "infrared spectrum", "method": {"name": "r²SCAN, from the harmonic vibrations at Γ and the Born charges", "program": "dft", "known_error": "In our tests of r²SCAN on 200 measured infrared and Raman lines of 41 crystals, half of the frequencies were within 1.6% and nine in ten within 7%, soft ones worst, but no intensity was compared with a measurement."}, "notes": ["By symmetry, the optical modes are 10Ag + 5B1g + 10B2g + 5B3g, seen in Raman spectra alone; 9B1u + 4B2u + 9B3u, seen in infrared spectra alone; and 5Au, seen in neither.", "Only a few kinds of bond are examined in naming a mode's motion, so it may also stretch others.", "The lines are at their harmonic, transverse frequencies. Stability away from Γ wasn't calculated. Intensities are areas, averaged over directions and for a mole of the formula as it's written. A relative one has the largest as 100, and is null where symmetry forbids the line. Brackets give the direction of the field that is absorbed. Only the main shares of the kinetic energy are given.", "The remaining notes are on the crystal's structure and ground state.", "The gap in r²SCAN is typically 20 to 30% too narrow, by our tests."], "values": {"infrared_active_lines": 22, "strongest_line_cm-1": 261, "its_intensity_km_per_mol": 769, "total_intensity_km_per_mol": 2275, "highest_polar_longitudinal_frequency_cm-1": 415, "lines": [{"frequency_cm-1": 31, "symmetry": "Ag", "relative_intensity": null, "raman_active": true, "kinetic_energy": "Ga 44%, S 41%"}, {"frequency_cm-1": 52, "symmetry": "B1g", "relative_intensity": null, "raman_active": true, "kinetic_energy": "Ga 42%, S 40%, Sc 17%"}, {"frequency_cm-1": 58, "symmetry": "Au", "relative_intensity": null, "raman_active": false, "kinetic_energy": "S 39%, Ga 37%, Sc 24%"}, {"frequency_cm-1": 66, "symmetry": "B3g", "relative_intensity": null, "raman_active": true, "kinetic_energy": "Ga 49%, S 33%, Sc 18%"}, {"frequency_cm-1": 71, "symmetry": "B2g", "relative_intensity": null, "raman_active": true, "kinetic_energy": "Ga 62%, S 36%"}, {"frequency_cm-1": 71, "symmetry": "B1u (∥ c)", "relative_intensity": 0, "raman_active": false, "kinetic_energy": "Ga 46%, S 41%"}, {"frequency_cm-1": 75, "symmetry": "B3u (∥ a)", "relative_intensity": 0, "raman_active": false, "kinetic_energy": "Ga 52%, S 37%"}, {"frequency_cm-1": 86, "symmetry": "B2g", "relative_intensity": null, "raman_active": true, "kinetic_energy": "S 46%, Sc 44%"}, {"frequency_cm-1": 88, "symmetry": "Ag", "relative_intensity": null, "raman_active": true, "kinetic_energy": "Ga 44%, S 37%, Sc 19%"}, {"frequency_cm-1": 106, "symmetry": "Au", "relative_intensity": null, "raman_active": false, "kinetic_energy": "S 42%, Ga 35%, Sc 23%"}, {"frequency_cm-1": 118, "symmetry": "B1u (∥ c)", "relative_intensity": 0, "raman_active": false, "kinetic_energy": "S 53%, Sc 33%"}, {"frequency_cm-1": 119, "symmetry": "B3g", "relative_intensity": null, "raman_active": true, "kinetic_energy": "S 43%, Sc 33%, Ga 24%"}, {"frequency_cm-1": 122, "symmetry": "Ag", "relative_intensity": null, "raman_active": true, "kinetic_energy": "Sc 50%, S 29%, Ga 21%"}, {"frequency_cm-1": 124, "symmetry": "B2u (∥ b)", "relative_intensity": 0, "raman_active": false, "kinetic_energy": "Ga 42%, S 31%, Sc 27%"}, {"frequency_cm-1": 127, "symmetry": "B1g", "relative_intensity": null, "raman_active": true, "kinetic_energy": "Sc 35%, Ga 33%, S 32%"}, {"frequency_cm-1": 132, "symmetry": "B3u (∥ a)", "relative_intensity": 0, "raman_active": false, "kinetic_energy": "S 50%, Sc 40%"}, {"frequency_cm-1": 144, "symmetry": "B2g", "relative_intensity": null, "raman_active": true, "kinetic_energy": "Ga 47%, S 40%"}, {"frequency_cm-1": 176, "symmetry": "B3u (∥ a)", "relative_intensity": 0, "raman_active": false, "kinetic_energy": "S 56%, Ga 25%, Sc 18%"}, {"frequency_cm-1": 191, "symmetry": "B2g", "relative_intensity": null, "raman_active": true, "kinetic_energy": "Sc 47%, S 43%"}, {"frequency_cm-1": 196, "symmetry": "B1u (∥ c)", "relative_intensity": 1, "raman_active": false, "kinetic_energy": "Sc 36%, Ga 33%, S 30%"}, {"frequency_cm-1": 200, "symmetry": "Ag", "relative_intensity": null, "raman_active": true, "kinetic_energy": "S 88%"}, {"frequency_cm-1": 204, "symmetry": "B1g", "relative_intensity": null, "raman_active": true, "kinetic_energy": "S 92%"}, {"frequency_cm-1": 207, "symmetry": "B2u (∥ b)", "relative_intensity": 13, "raman_active": false, "kinetic_energy": "S 89%"}, {"frequency_cm-1": 208, "symmetry": "B3g", "relative_intensity": null, "raman_active": true, "kinetic_energy": "S 88%"}, {"frequency_cm-1": 211, "symmetry": "Au", "relative_intensity": null, "raman_active": false, "kinetic_energy": "S 85%"}, {"frequency_cm-1": 231, "symmetry": "Ag", "relative_intensity": null, "raman_active": true, "kinetic_energy": "S 51%, Ga 32%, Sc 17%"}, {"frequency_cm-1": 231, "symmetry": "B2g", "relative_intensity": null, "raman_active": true, "kinetic_energy": "S 94%"}, {"frequency_cm-1": 233, "symmetry": "B1u (∥ c)", "relative_intensity": 19, "raman_active": false, "kinetic_energy": "S 76%"}, {"frequency_cm-1": 245, "symmetry": "B2g", "relative_intensity": null, "raman_active": true, "kinetic_energy": "S 68%, Sc 22%"}, {"frequency_cm-1": 247, "symmetry": "Ag", "relative_intensity": null, "raman_active": true, "kinetic_energy": "S 72%, Sc 25%"}, {"frequency_cm-1": 249, "symmetry": "B3u (∥ a)", "relative_intensity": 22, "raman_active": false, "kinetic_energy": "S 49%, Sc 26%, Ga 24%"}, {"frequency_cm-1": 261, "symmetry": "B2u (∥ b)", "relative_intensity": 100, "raman_active": false, "kinetic_energy": "S 57%, Sc 41%"}, {"frequency_cm-1": 261, "symmetry": "Au", "relative_intensity": null, "raman_active": false, "kinetic_energy": "S 59%, Sc 41%"}, {"frequency_cm-1": 262, "symmetry": "B1g", "relative_intensity": null, "raman_active": true, "kinetic_energy": "S 59%, Sc 40%"}, {"frequency_cm-1": 262, "symmetry": "B3g", "relative_intensity": null, "raman_active": true, "kinetic_energy": "S 60%, Sc 40%"}, {"frequency_cm-1": 264, "symmetry": "B1u (∥ c)", "relative_intensity": 37, "raman_active": false, "kinetic_energy": "S 72%, Sc 26%"}, {"frequency_cm-1": 268, "symmetry": "B3u (∥ a)", "relative_intensity": 5, "raman_active": false, "kinetic_energy": "S 77%"}, {"frequency_cm-1": 292, "symmetry": "B1u (∥ c)", "relative_intensity": 22, "raman_active": false, "kinetic_energy": "S 65%, Sc 19%, Ga 15%"}, {"frequency_cm-1": 296, "symmetry": "Ag", "relative_intensity": null, "raman_active": true, "kinetic_energy": "S 64%, Sc 33%"}, {"frequency_cm-1": 300, "symmetry": "B3u (∥ a)", "relative_intensity": 23, "raman_active": false, "kinetic_energy": "S 67%, Sc 31%"}, {"frequency_cm-1": 311, "symmetry": "Au", "relative_intensity": null, "raman_active": false, "kinetic_energy": "S 76%, Ga 24%", "motion": "stretches Ga–S"}, {"frequency_cm-1": 311, "symmetry": "B3g", "relative_intensity": null, "raman_active": true, "kinetic_energy": "S 76%, Ga 24%", "motion": "stretches Ga–S"}, {"frequency_cm-1": 312, "symmetry": "B2u (∥ b)", "relative_intensity": 23, "raman_active": false, "kinetic_energy": "S 77%, Ga 23%", "motion": "stretches Ga–S"}, {"frequency_cm-1": 312, "symmetry": "B1g", "relative_intensity": null, "raman_active": true, "kinetic_energy": "S 77%, Ga 23%", "motion": "stretches Ga–S"}, {"frequency_cm-1": 326, "symmetry": "B3u (∥ a)", "relative_intensity": 2, "raman_active": false, "kinetic_energy": "S 89%", "motion": "stretches Ga–S"}, {"frequency_cm-1": 330, "symmetry": "B2g", "relative_intensity": null, "raman_active": true, "kinetic_energy": "S 86%"}, {"frequency_cm-1": 333, "symmetry": "B1u (∥ c)", "relative_intensity": 0, "raman_active": false, "kinetic_energy": "S 92%", "motion": "stretches Ga–S"}, {"frequency_cm-1": 335, "symmetry": "Ag", "relative_intensity": null, "raman_active": true, "kinetic_energy": "S 74%"}, {"frequency_cm-1": 345, "symmetry": "B2g", "relative_intensity": null, "raman_active": true, "kinetic_energy": "S 49%, Sc 40%"}, {"frequency_cm-1": 365, "symmetry": "Ag", "relative_intensity": null, "raman_active": true, "kinetic_energy": "S 64%, Sc 19%, Ga 17%", "motion": "stretches Ga–S"}, {"frequency_cm-1": 369, "symmetry": "B3u (∥ a)", "relative_intensity": 1, "raman_active": false, "kinetic_energy": "S 66%, Ga 21%", "motion": "stretches Ga–S"}, {"frequency_cm-1": 371, "symmetry": "B1u (∥ c)", "relative_intensity": 0, "raman_active": false, "kinetic_energy": "S 63%, Ga 29%", "motion": "stretches Ga–S"}, {"frequency_cm-1": 379, "symmetry": "B2g", "relative_intensity": null, "raman_active": true, "kinetic_energy": "S 62%, Ga 23%, Sc 15%", "motion": "stretches Ga–S"}, {"frequency_cm-1": 389, "symmetry": "B3u (∥ a)", "relative_intensity": 19, "raman_active": false, "kinetic_energy": "S 63%, Sc 21%, Ga 16%", "motion": "stretches Ga–S"}, {"frequency_cm-1": 392, "symmetry": "Ag", "relative_intensity": null, "raman_active": true, "kinetic_energy": "S 80%, Ga 18%", "motion": "stretches Ga–S"}, {"frequency_cm-1": 393, "symmetry": "B1u (∥ c)", "relative_intensity": 5, "raman_active": false, "kinetic_energy": "S 62%, Sc 27%", "motion": "stretches Ga–S"}, {"frequency_cm-1": 403, "symmetry": "B2g", "relative_intensity": null, "raman_active": true, "kinetic_energy": "S 77%, Ga 20%", "motion": "stretches Ga–S"}]}, "structure": {"cell": {"a": 10.079, "b": 3.709, "c": 12.347}, "sites": [["Sc", "4c", 0.103, 0.25, 0.1149], ["Ga", "4c", 0.2689, 0.25, 0.7997], ["S", "4c", 0.0817, 0.25, 0.9017], ["S", "4c", 0.0995, 0.25, 0.3269], ["S", "4c", 0.2278, 0.25, 0.6181]], "relaxed_in": "r²SCAN", "starting_structure": "a guess, made by putting other elements into another crystal's structure, and relaxing or resizing it with learned potentials"}, "ground_state": {"method": "r²SCAN", "program": "dft", "energy_above_hull_meV_per_atom": 3, "magnetic_order": "none"}, "notes_on_the_results": {"notes": ["The Born charges, as means over directions and each element's atoms, are 3.39 for Sc, 2.44 for Ga and −1.94 for S. A line's dipole needn't follow from the mean Born charges, since their principal values run from 1.88 to 4.38 for Sc, from 1.03 to 3.49 for Ga and from −2.81 to −0.68 for S."]}, "run_times": {"this_property": ["r²SCAN DFPT Γ-point phonons, permittivity and Born charges with their ground state (20 atoms, 40 k-points, further k-points of its own for the field's response): 81 s on 16 vCPUs (AMD EPYC)."]}}